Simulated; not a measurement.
{"film": "amorphous In–Ga–Zn oxide (In:Ga:Zn = 1:4:1)", "defect": "one H in an oxygen vacancy", "series": "Single H atoms in oxygen vacancies in amorphous In–Ga–Zn oxide (In:Ga:Zn = 1:4:1), from site to site", "method": "Plane-wave PAW DFT in our DFT code, at the one k-point (¼, ¼, ¼) and at the film's own fixed lattice. r²SCAN found the structures, with the middle of a smooth cutoff at 330 eV in the searches and then at 540 eV. HSE06, DD-PBE0 and HISS are single points at those structures, at 510 eV. DD-PBE0 has 1/ε∞ = 0.294 of exact exchange, by the film's calculated ε∞, and HISS is a double range-separated hybrid. An even number of electrons was relaxed without spin, and then tested for a lower magnetic state in r²SCAN, but in the hybrids only at saddles with a narrow gap. \"HSE06, relaxed\" is no single point, but has each structure converged again in HSE06. At each charge DFT relaxed starting structures about the site, and for a full shell that stayed there a learned potential proposed more. The lowest form at the site was taken, which needn't be the lowest in the cell. Where hops were searched, it then settled, step by step, into any lower minimum that it reaches with its electrons kept, either over less than 0.2 eV or, if that minimum is no hop away, by a way no higher than its lowest hop. Values are for the settled form unless they say otherwise. Only forms with the H on metal were searched, and a hydroxyl beside trapped electrons may lie lower. Further electrons count as the defect's if a metal within 4.2 Å of the H has a good share of them, so their trap may be a new bond beside it. Some starts at −1 moved metals or an O by 1 to 3 Å to make room for one, and how fast such a form arises is unknown. The learned potential followed up only the first round of those starts, and only where that gave a new or lower form. A hop moves an O or H by over 1.5 Å to another site, or changes what an H is bonded to. It keeps any trapped electrons at every minimum and saddle on its way, and in r²SCAN has a barrier back of at least 0.15 eV. Its barrier is r²SCAN's highest saddle over the start, with no zero-point energy or correction for images. Where it has several, those within 0.1 eV of that one were tested too, and some lower ones, as where its prefactor is large. Its rate adds the waiting time over any of them that lengthens the wait by a quarter or more in some method. An untested one may still be the slowest. A rate is along that one way, and counts no time in any minimum but the start. A hop's end may fall further. A single hop may be undone, so these aren't the activation energies of diffusion. Climbing-image nudged elastic bands (NEBs) ran towards the likeliest neighbouring minima. A saddle was sought at each hump, and any that converged was relaxed down both sides, until saddles, or NEBs with no hump, joined the two ends, or a few rounds had run. The lowest hops found are given, with each sort of end in turn. Rates are from harmonic transition-state theory with quantum modes and no thermal expansion, times Skodje and Truhlar's tunnelling factor for a parabolic barrier. A prefactor is one saddle's rate divided by exp(−barrier/kT), so it includes the zero-point energy, which the barrier leaves out. Every method's rate has r²SCAN's prefactor, in which any other mode within 15 cm⁻¹ of zero counts as 15. The modes are the whole cell's, at the lower cutoff. Structures and charges are r²SCAN's. In, Ga and Zn count as bonded to O within 2.65, 2.35 and 2.5 Å, and to H within 2.45, 2.2 and 2.25. A bond to O is broken or made if it passes that by 0.15 Å on both sides. Coordinates are in Å from the O, the vacant site, the H or the middle of two H.", "film's_making": "The film is modelled by 8 cubic, periodic and stoichiometric cells of 174 atoms, with no surface and no hydrogen of their own. A learned potential cooled each from a melt, at 10 K/ps from 1,900 to 700 K, at no pressure. r²SCAN relaxed the cells to zero pressure, though a cube keeps a shear stress of about 1 GPa, and aged them: it put a vacancy (neutral, and +2) or a proton at each O, or a hydride beside each metal atom, relaxed, undid that and relaxed again, and kept any form that was over 0.04 eV lower with no O–O or metal–metal bond. A wider search can still find lower ones. A sputtered or ALD film isn't made so, and its structure may differ.", "known_errors": "At 34 sites r²SCAN's search was repeated with twice the effort and another seed. Of their 50 lowest barriers, 37 stayed within 0.05 eV. The rest moved by a median of 24%, and three several-fold, mostly as the defect began in another form. At the full cutoff and with opposite finite differences, 12 hops' r²SCAN prefactors moved by 0.08 of a decade (root mean square; 20%), but the harmonic approximation itself wasn't tested. Converged again in cells eight times as large, in r²SCAN at the lower cutoff, 61 barriers moved by 0.10 eV (root mean square; 12% of their mean), and most where the defect rearranges the film widely. Nine more had saddles whose filled level lay over r²SCAN's conduction edge or within 0.3 eV of it, and at least four of those ionised. Even with their electrons kept at the defect, the nine fell by 25% on average (17% in HSE06 at those structures), and two by over 75%. At the same structures, 31 r²SCAN barriers differed in VASP by 0.05 eV (root mean square; 6%). Against the RPA at the same structures, 36 barriers of defects with H were on average 12% lower in r²SCAN, and 7 to 8% in HSE06 and DD-PBE0, while HISS's scattered by 12%. For 24 of bare vacancies, the root mean square difference was 5% in HSE06 and DD-PBE0, 10% in r²SCAN and 14% in HISS.", "lab_check": "We found no measured barrier or rate that is known to be this defect's, so these values are unchecked. Models of films' anneals and transistors' drift that were built on like calculations have missed their tests against measurements.", "cell": {"atoms": "In12 Ga48 Zn12 O102", "side_Å": 12.86, "film's_density_g/cm³": 5.53}, "site": "cell 5, site 133 (Ga3Zn), an O that was chosen at random, apart from its cell's others", "charges": [{"charge": "+1", "start": {"vacant_O_site_in_the_perfect_film": {"its_metals_(and_how_many_O_each_has)": "Ga at 1.85 Å (4 O), Ga at 1.90 Å (5 O), Ga at 2.13 Å (5 O), Zn at 2.20 Å (5 O)", "Bader_charge_e": -1.32, "electron's_potential_energy_over_the_mean_at_O_eV": 0.06}, "hydrogen_is": "H on metal", "hydrogen": [{"nearest_O_Å": 2.495, "its_metals": "Ga at 1.63 Å (3 O), Ga at 1.82 Å (4 O)", "Bader_charge_e": -0.47}]}, "search": "36 relaxations at neighbouring places, 30 NEBs and 44 saddles", "hops": [{"hop": "from H on metal to a hydroxyl", "saddles_on_the_way": 2, "H_moves_Å": [2.09], "film's_change": {"furthest_move": "Ga by 0.94 Å", "move_over_0.5_Å": "2 Ga and 1 O", "bonds_broken": "3 Ga–O", "bonds_made": "2 Ga–O"}, "saddle": {"its_unstable_mode_moves_most": "H", "hydrogen": [{"nearest_O_Å": 1.426, "next_O_Å": 2.49, "between_those_O_Å": 2.74, "nearest_O's_metals": "Ga at 1.90 Å (5 O), In at 2.16 Å (6 O)", "its_metals": "Ga at 1.80 Å (3 O), Ga at 2.13 Å (4 O)", "Bader_charge_e": -0.02}], "atoms_within_3.5_Å_of_the_moving_H_xyz": "H 0.00 0.00 0.00; O -0.88 1.11 0.13; Ga 1.49 -0.60 -0.82; Ga 0.15 -1.27 1.70; O 0.50 0.43 2.40; O -1.55 -0.59 -1.95; O 2.03 1.15 -1.09; Ga -0.11 2.04 1.60; Ga -2.51 -0.70 -0.38; O -1.80 -1.66 1.04; O 1.31 -1.46 -2.53; Zn -0.62 -2.13 -2.40; O 1.78 -2.20 2.01", "imaginary_wavenumber_cm⁻¹": 1241}, "end": {"hydrogen_is": "a hydroxyl", "hydrogen": [{"nearest_O_Å": 0.973, "next_O_Å": 2.01, "between_those_O_Å": 2.82, "nearest_O's_metals": "Ga at 1.97 Å (5 O), In at 2.16 Å (6 O)", "Bader_charge_e": 0.59}], "trapped_electrons": {"of_the_highest_filled_level": "Ga with 3 O has 20% (and gains 0.68 e), Ga with 3 O has 17% (and gains 0.54 e)", "closest_of_those_metals": "Ga–Ga at 2.57 Å, against 3.24 in the perfect film"}}, "end_over_the_start_eV": {"r²SCAN": 0.08, "HSE06": 0.08, "DD-PBE0": 0.12, "HISS": 0.23, "HSE06, relaxed": 0.07}, "barrier_eV": {"r²SCAN": 1.19, "HSE06": 1.26, "DD-PBE0": 1.34, "HISS": 1.53, "HSE06, relaxed": 1.27}, "barrier's_range_across_methods": {"eV": 0.34, "percent_of_their_mean": 26}, "zero-point_change_eV": -0.12, "rates": {"100 °C": {"prefactor_THz": 1800.0, "log10_of_the_rate_per_second": {"r²SCAN": -0.8, "HSE06": -1.8, "DD-PBE0": -2.9, "HISS": -5.4, "HSE06, relaxed": -1.8}, "range_in_decades": 4.6, "H's_rate_over_D's": 3.9}, "250 °C": {"prefactor_THz": 490.0, "log10_of_the_rate_per_second": {"r²SCAN": 3.2, "HSE06": 2.5, "DD-PBE0": 1.8, "HISS": -0.1, "HSE06, relaxed": 2.5}, "range_in_decades": 3.3, "H's_rate_over_D's": 2.3}, "400 °C": {"prefactor_THz": 290.0, "log10_of_the_rate_per_second": {"r²SCAN": 5.5, "HSE06": 5.0, "DD-PBE0": 4.4, "HISS": 3.0, "HSE06, relaxed": 5.0}, "range_in_decades": 2.6, "H's_rate_over_D's": 1.9}}}, {"hop": "from H on metal to a hydroxyl", "saddles_on_the_way": 1, "H_moves_Å": [2.41], "film's_change": {"furthest_move": "Ga by 1.05 Å", "move_over_0.5_Å": "1 Ga, 1 Zn and 1 O", "bonds_broken": "1 Ga–O and 3 Zn–O", "bonds_made": "1 Ga–O and 2 Zn–O"}, "saddle": {"its_unstable_mode_moves_most": "H", "hydrogen": [{"nearest_O_Å": 1.478, "its_metals": "Ga at 1.89 Å (3 O), Ga at 1.89 Å (4 O)", "Bader_charge_e": -0.1}], "atoms_within_3.5_Å_of_the_moving_H_xyz": "H 0.00 0.00 0.00; O -0.05 0.97 1.12; Ga 0.83 -0.29 -1.67; Ga -0.56 -1.76 0.42; O 1.16 -2.04 1.22; O -1.75 1.74 -0.97; O 1.17 1.52 -1.90; Ga -0.82 2.54 0.48; O -2.51 -1.34 -0.05; Ga -2.71 0.13 -1.15; O -1.19 -1.69 2.24; O 2.32 -1.43 -1.54; Ga 2.66 -2.08 0.17; In -0.20 1.20 3.18", "imaginary_wavenumber_cm⁻¹": 1207}, "end": {"hydrogen_is": "a hydroxyl", "hydrogen": [{"nearest_O_Å": 0.969, "next_O_Å": 2.31, "between_those_O_Å": 3.09, "nearest_O's_metals": "Ga at 1.94 Å (5 O), In at 2.10 Å (5 O)", "Bader_charge_e": 0.6}], "trapped_electrons": {"of_the_highest_filled_level": "Ga with 3 O has 23% (and gains 0.72 e), Ga with 4 O has 16% (and gains 0.47 e)", "closest_of_those_metals": "Ga–Ga at 2.66 Å, against 3.24 in the perfect film"}}, "end_over_the_start_eV": {"r²SCAN": 0.15, "HSE06": 0.09, "DD-PBE0": 0.13, "HISS": 0.25, "HSE06, relaxed": 0.09}, "barrier_eV": {"r²SCAN": 1.41, "HSE06": 1.46, "DD-PBE0": 1.53, "HISS": 1.7, "HSE06, relaxed": 1.46}, "barrier's_range_across_methods": {"eV": 0.3, "percent_of_their_mean": 20}, "zero-point_change_eV": -0.11, "rates": {"100 °C": {"prefactor_THz": 4900.0, "log10_of_the_rate_per_second": {"r²SCAN": -3.3, "HSE06": -4.0, "DD-PBE0": -5.0, "HISS": -7.3, "HSE06, relaxed": -4.0}, "range_in_decades": 4.0, "H's_rate_over_D's": 3.8}, "250 °C": {"prefactor_THz": 1500.0, "log10_of_the_rate_per_second": {"r²SCAN": 1.6, "HSE06": 1.1, "DD-PBE0": 0.4, "HISS": -1.2, "HSE06, relaxed": 1.1}, "range_in_decades": 2.9, "H's_rate_over_D's": 2.3}, "400 °C": {"prefactor_THz": 930.0, "log10_of_the_rate_per_second": {"r²SCAN": 4.4, "HSE06": 4.1, "DD-PBE0": 3.5, "HISS": 2.2, "HSE06, relaxed": 4.0}, "range_in_decades": 2.2, "H's_rate_over_D's": 1.9}}}, {"hop": "H moves among the metals", "saddles_on_the_way": 2, "H_moves_Å": [4.14], "film's_change": {"furthest_move": "O by 1.84 Å", "move_over_0.5_Å": "5 O, 2 Ga, 1 In and 1 Zn", "bonds_broken": "1 In–O and 2 Ga–O", "bonds_made": "3 Ga–O"}, "saddle": {"its_unstable_mode_moves_most": "H", "hydrogen": [{"nearest_O_Å": 2.157, "its_metals": "Ga at 1.56 Å (4 O)", "Bader_charge_e": -0.41}], "atoms_within_3.5_Å_of_the_moving_H_xyz": "H 0.00 0.00 0.00; Ga 1.14 -0.92 -0.54; O -2.03 0.68 0.29; O 1.82 0.71 -1.45; Ga -1.12 1.35 1.76; O 0.81 -2.31 0.75; O -0.58 -0.34 2.54; In 0.28 1.99 -2.08; O 0.81 -2.15 -1.94; Ga -2.90 -0.95 0.07; Ga -0.56 -2.16 2.10; Zn 2.82 1.22 0.20; O -2.43 -1.31 -1.69; O 3.23 -0.69 0.21; O -0.62 0.44 -3.25; O 0.72 3.27 -0.48; Zn -1.08 -2.59 -1.92; O 0.20 2.64 2.23", "imaginary_wavenumber_cm⁻¹": 69}, "end": {"hydrogen_is": "H on metal", "hydrogen": [{"nearest_O_Å": 2.437, "its_metals": "Zn at 1.68 Å (4 O), Ga at 1.72 Å (5 O)", "Bader_charge_e": -0.45}]}, "end_over_the_start_eV": {"r²SCAN": 0.55, "HSE06": 0.49, "DD-PBE0": 0.5, "HISS": 0.58, "HSE06, relaxed": 0.48}, "barrier_eV": {"r²SCAN": 1.62, "HSE06": 1.61, "DD-PBE0": 1.66, "HISS": 1.81, "HSE06, relaxed": 1.61}, "barrier's_range_across_methods": {"eV": 0.2, "percent_of_their_mean": 12}, "zero-point_change_eV": -0.05, "rates": {"100 °C": {"prefactor_THz": 20.0, "log10_of_the_rate_per_second": {"r²SCAN": -8.5, "HSE06": -8.5, "DD-PBE0": -9.1, "HISS": -11.1, "HSE06, relaxed": -8.5}, "range_in_decades": 2.6, "H's_rate_over_D's": 1.1}, "250 °C": {"prefactor_THz": 17.0, "log10_of_the_rate_per_second": {"r²SCAN": -2.4, "HSE06": -2.3, "DD-PBE0": -2.7, "HISS": -4.2, "HSE06, relaxed": -2.3}, "range_in_decades": 1.9, "H's_rate_over_D's": 1.0}, "400 °C": {"prefactor_THz": 16.0, "log10_of_the_rate_per_second": {"r²SCAN": 1.1, "HSE06": 1.1, "DD-PBE0": 0.8, "HISS": -0.3, "HSE06, relaxed": 1.1}, "range_in_decades": 1.5, "H's_rate_over_D's": 1.0}}}]}], "note_on_the_runs": "A run of rough relaxations has up to four, with the time of all and the steps of the longest.", "run_times": ["rough r²SCAN relaxations of a search, in our DFT code, 9 runs (174 atoms): 483 to 2,517 s each on 4 vCPUs (AMD EPYC, Intel Xeon).", "rough r²SCAN bands, with their saddles and descents, in our DFT code, 15 runs (174 atoms): 524 to 2,256 s each on 8 vCPUs (AMD EPYC, Intel Xeon).", "rough r²SCAN bands, with their saddles and descents, in our DFT code, 15 runs (174 atoms): 818 to 8,316 s each on 4 vCPUs (AMD EPYC, Intel Xeon).", "r²SCAN saddle search and single point, in our DFT code, 3 runs (174 atoms): 252 to 734 s each on 8 vCPUs (AMD EPYC, Intel Xeon).", "single points in HSE06, DD-PBE0, HISS, with the search for lower states, in our DFT code, 6 runs (174 atoms): 41 to 70 s each on one H100.", "HSE06 saddle search and single point, in our DFT code, 3 runs (174 atoms): 30 to 33 s each on one H100.", "r²SCAN relaxation and single point, in our DFT code, 3 runs (174 atoms): 194 to 602 s each on 8 vCPUs (AMD EPYC, Intel Xeon).", "HSE06 relaxation and single point, in our DFT code, 3 runs (174 atoms): 28 to 40 s each on one H100.", "the whole cell's rough r²SCAN force constants, by finite differences, in our DFT code, 4 runs (174 atoms): 196 to 275 s each on one H100."]}